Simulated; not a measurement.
{"formula": "CaMo6Te8", "space_group": "R-3", "property": "Bader charges", "method": {"name": "r²SCAN+rVV10, with Bader's analysis of the density", "program": "our DFT code", "known_error": "In our tests on over 100 crystals, our DFT code's and VASP's mean charges of an element differed by 0.01 e in the median, and by about 0.3 e at most, in perchlorates, where our DFT code's match a calculation with all the electrons."}, "notes": ["Sites are numbered by element in the order of the structure's list, and are given only where an element's atoms differ by 0.05 e or more.", "A Bader charge is not an oxidation state: in a salt it's usually smaller, and in an alloy it also counts how the atoms share the space.", "Our own script averages the atoms' charges, and gives any maximum of the density on a bond between two like atoms of a non-metal or metalloid to those atoms.", "Electrons between the atoms, as in an electride, count as an atom's unless the density has a maximum there.", "The values leave out spin–orbit coupling."], "values": {"mean_charges_e": {"Ca": 1.48, "Mo": 0.58, "Te": -0.62}, "charges_of_unlike_sites_e": {"Te1": -0.56, "Te2": -0.64}, "mean_basin_volumes_Å3": {"Ca": 15.0, "Mo": 15.4, "Te": 33.2}}, "structure": {"cell": {"a": 10.106, "c": 12.661}, "sites": [["Ca", "3a", 0, 0, 0], ["Mo", "18f", 0.0121, 0.1591, 0.4119], ["Te", "6c", 0, 0, 0.2379], ["Te", "18f", -0.0025, 0.3626, 0.2503]], "relaxed_in": "r²SCAN+rVV10", "starting_structure": "a guess, made by putting other elements into another crystal's structure, and relaxing or resizing it with learned potentials"}, "ground_state": {"method": "r²SCAN+rVV10", "program": "our DFT code", "energy_above_hull_meV_per_atom": 27, "magnetic_order": "none"}, "run_times": {"this_property": ["Our DFT code, r²SCAN+rVV10 single point with Bader charges (15 atoms, 250 k-points): 14 s on 16 vCPUs (AMD EPYC)."]}}